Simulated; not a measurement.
{"material": "C2/m Ga₂O₃(100) on F-43m CuI(100)", "family": "junctions of semiconductors and insulators", "design": {"substrate": "CuI", "film": "Ga2O3", "fit": 1}, "method": "One abrupt interface between two stoichiometric slabs in vacuum, at 0 K, with the film strained to the substrate. Indices are on the axes of each space group's standard setting. Each crystal was relaxed beforehand in r²SCAN+rVV10 in VASP. The learned potential PET-MAD ranked its faces and endings, and with D3 chose the arrangement, and but for magnetic metals and some other magnets set the film's thinning and inner displacements and each slab's far face, which DFT holds as they are. r²SCAN+rVV10 in our DFT code (PAW, 480 eV, dipole correction) relaxed up to 6 Å on each side of the interface, and the same atoms of each slab alone, for up to three pairs of endings. The values are those of the pair with the highest work of separation less the cost of its two cuts, which is the potential's less what the bare slabs gain in DFT. Band edges are those of the unstrained bulk crystals in HSE06, plus any spin–orbit shift from r²SCAN in VASP, lined up by the atoms' potentials in each slab's middle, and followed to the interface along any field there.", "check_against_measurements": {"summary": "The valence offsets were compared with published measurements on 103 pairs, whatever face was measured, and the conduction offsets on 40, many of them derived from measured gaps. They were 0.91 and 0.93 eV off (root mean square). Half of the valence offsets were within 0.38 eV, but 19 missed by over 1 eV, and the worst by 3.9 eV. Sorted afterwards, those with a face that is said to be made neutral by a partly filled plane, or with a warning of a field, did no better than predicting no change, and those with a gap of over 6 eV were about 1.2 eV off. The work and the dipole are unchecked. About a fifth of the library was added after this comparison: most of its magnets, ordered alloys and semimetals, every crystal of over 24 atoms, and those with Pr, Nd or a noble gas.", "properties": {"valence offset": {"bar": "missed, with a mean error in a change of 0.92 eV, against a bar of 0.35 and 1.76 for predicting no change", "least_change_taken_as_resolved": "0.95 eV"}, "conduction offset": {"bar": "missed, with a mean error in a change of 0.70 eV, against a bar of 0.35 and 1.42 for predicting no change", "least_change_taken_as_resolved": "0.95 eV"}}}, "known_limit": "Our DFT code often warns that a k-mesh, which is shifted off Γ, lacks the crystal's symmetry. For 107 bulk crystals with that warning, the HSE06 gaps were within 0.1 eV of VASP's. Its effect on the slabs is untested.", "warnings": ["Nothing tests how far the two crystals would react in time, or whether this interface could be grown. Other faces, endings or oxygen contents can give very different values."], "caution": "Some of these results are doubtful; see the notes after them.", "substrate": {"formula": "CuI", "space_group": "F-43m", "lattice_lengths_A": [5.985, 5.985, 5.985], "face": "(100)", "cells_in_the_ending": 2, "outer_planes_before_relaxing": "Cu, I₂ at 1.5 Å, Cu₂ at 3.0 Å", "on_the_relaxed_bare_face": "each element's outermost atom lies at a depth of 0.0 Å for I and 0.8 Å for Cu", "hse06_gap_eV": 2.56, "r2scan_rvv10_gap_without_spin_orbit_coupling_eV": 1.67, "spin_orbit_coupling_included": true, "bare_ionisation_energy_eV": 5.76, "bare_electron_affinity_eV": 3.21}, "film": {"formula": "Ga2O3", "space_group": "C2/m", "lattice_lengths_A": [12.235, 3.04, 5.807], "face": "(100)", "cells_in_the_ending": 1, "outer_planes_before_relaxing": "GaO₂, Ga at 1.0 Å, O₂ at 2.1 Å", "on_the_relaxed_bare_face": "each element's outermost atom lies at a depth of 0.0 Å for O and 0.3 Å for Ga", "note": "The lattice lengths are the unstrained crystal's, and the bare levels the strained film's.", "hse06_gap_eV": 4.17, "r2scan_rvv10_gap_without_spin_orbit_coupling_eV": 2.97, "spin_orbit_coupling_included": true, "bare_ionisation_energy_eV": 8.15, "bare_electron_affinity_eV": 3.98}, "fit": "2 cells of Ga₂O₃(100) on 2 of CuI(100), with [010] along [001], in 35.8 Å² and 108 atoms; the film is strained by +3.1% and −1.6% in the plane and −0.8% along its normal", "values": {"valence_offset_eV": -3.29, "conduction_offset_eV": -1.68, "work_of_separation_J_per_m2": 0.37, "shortest_distance_across_A": 2.07, "interface_dipole_eV": -0.91, "alignment": "staggered (type II), with the lower conduction edge in Ga₂O₃ and the higher valence edge in CuI"}, "standard_errors": {"valence_offset_eV": 0.2, "conduction_offset_eV": 0.2, "interface_dipole_eV": 0.2}, "definitions": {"valence_offset_eV": "The film's valence edge less the substrate's.", "conduction_offset_eV": "The film's conduction edge less the substrate's.", "work_of_separation_J_per_m2": "The energy to part the interface into two relaxed slabs, with the film still strained.", "shortest_distance_across_A": "The shortest distance between an atom of the substrate and one of the film.", "interface_dipole_eV": "How far joining raises the film's levels against the substrate's, from where a common vacuum level puts them.", "standard_errors": "Rough allowances for tied endings, a field in a slab, charge in r²SCAN's bands or a semimetal's gap on the k-mesh. They aren't statistical, and leave out the method's own error."}, "search": ["the learned potential PET-MAD, with D3's dispersion, relaxed 32 placings of 2 pairs of endings, and has a work of separation of 0.44 J/m² for this one", "CuI(100) is made neutral by a partly filled outer plane, and ends, before relaxing and in 2 cells of its face, in Cu, I₂ at 1.5 Å, Cu₂ at 3.0 Å", "Ga₂O₃ ends, before relaxing and in one cell of its face, in GaO₂, Ga at 1.0 Å, O₂ at 2.1 Å"], "other_endings": ["in the same DFT with CuI ending in I, Cu₂ at 1.5 Å, I₂ at 3.0 Å, which ranks 0.38 J/m² behind: valence offset −1.97 eV, conduction offset −0.35 eV, dipole +0.11 eV and work of separation 0.16 J/m², with a bare ionisation energy of 6.08 eV for CuI and O–I nearest across (its joined cell's furthest atom, of Cu, moved 0.86 Å; less sure, for a slab that may have changed form)"], "bonding": "shortest distance across 2.07 Å (O–Cu, the film's atom first); contacts within 1.17 times their covalent radii and 0.7 Å of both atoms' shortest: O–Cu 2.8 per nm² at 2.07 Å", "structure": {"cell_A": [[4.232, 4.232, 0.0], [-4.232, 4.232, 0.0], [0.0, 0.0, 56.0]], "symbols": "Cu I I Cu Cu I I Cu Cu I I Cu Cu I I Cu Cu I I Cu Cu I I Cu Cu I I Cu O O Ga Ga O O Ga Ga O O O O Ga Ga O O Ga Ga O O O O Ga Ga O O Ga Ga O O O O Ga Ga O O Ga Ga O O O O Ga Ga O O Ga Ga O O O O Ga Ga O O Ga Ga O O O O Ga Ga O O Ga Ga O O O O Ga Ga O O Ga Ga O O", "substrate_atoms": 28, "positions_from_the_learned_potential_A": [[2.11, 2.86, 7.4], [-0.12, 2.04, 6.59], [0.11, 6.28, 6.61], [-0.03, 8.39, 8.09], [0.02, 4.15, 8.09], [2.11, 4.22, 9.75], [-2.12, 4.22, 9.69], [2.12, 2.12, 11.22], [2.12, 6.35, 11.22], [-0.0, 2.12, 12.71], [-0.0, 6.35, 12.71], [0.0, 0.0, 14.21], [0.0, 4.23, 14.21], [2.12, 4.23, 15.71], [-2.12, 4.23, 15.71], [2.12, 2.12, 17.2], [-2.12, 2.12, 17.2], [0.0, 2.12, 18.7], [0.0, 6.35, 18.7], [0.0, 0.0, 20.2], [0.0, 4.23, 20.2], [2.11, 4.24, 21.66], [-2.11, 4.23, 21.66], [2.1, 2.12, 23.19], [-2.09, 2.12, 23.21], [0.01, 1.95, 24.66], [-0.0, 6.45, 24.61], [-0.02, 4.17, 25.72], [-1.9, 4.18, 49.41], [-0.09, 2.37, 49.38], [0.06, 4.34, 49.12], [1.12, 1.15, 48.58], [2.19, 2.2, 47.5], [0.03, 4.36, 47.23], [-1.0, 3.27, 46.2], [-0.01, 0.17, 45.56], [0.18, 2.09, 45.42], [-2.18, 4.45, 45.35], [-1.99, 6.38, 43.54], [-2.18, 2.36, 43.46], [-2.01, 4.3, 43.38], [1.09, 3.31, 42.61], [0.06, 2.22, 41.55], [-2.11, 4.4, 41.46], [-1.02, 5.42, 40.4], [-0.04, 2.31, 39.63], [0.14, 4.25, 39.55], [2.06, 2.35, 39.46], [0.12, 2.15, 37.65], [-2.19, 4.48, 37.56], [-2.01, 6.42, 37.48], [-1.03, 3.31, 36.72], [0.06, 4.34, 35.66], [2.11, 2.29, 35.56], [1.09, 1.19, 34.5], [-2.16, 2.31, 33.74], [-1.98, 4.25, 33.66], [-0.06, 2.35, 33.57], [0.13, 4.28, 31.75], [-0.12, 0.28, 31.67], [0.07, 2.21, 31.58], [-1.05, 5.46, 30.92], [-2.07, 4.37, 29.87], [-0.02, 2.3, 29.61], [1.09, 3.31, 28.58], [-2.16, 4.41, 28.0], [-1.95, 6.34, 27.73], [-0.11, 4.52, 27.67], [0.21, 6.3, 49.41], [2.03, 4.48, 49.38], [-2.06, 2.22, 49.12], [3.24, 3.27, 48.58], [0.07, 0.09, 47.5], [-2.08, 2.24, 47.23], [1.12, 5.39, 46.2], [2.1, 2.28, 45.56], [2.29, 4.21, 45.42], [-0.06, 6.57, 45.35], [-4.11, 4.26, 43.54], [-0.07, 4.48, 43.46], [0.11, 6.42, 43.38], [-1.03, 1.19, 42.61], [2.18, 4.33, 41.55], [0.0, 6.51, 41.46], [-3.14, 3.3, 40.4], [2.07, 4.43, 39.63], [-1.98, 2.13, 39.55], [-0.05, 0.23, 39.46], [2.23, 4.27, 37.65], [-0.07, 6.6, 37.56], [-4.13, 4.31, 37.48], [1.09, 5.43, 36.72], [-2.06, 2.22, 35.66], [-0.0, 0.17, 35.56], [3.21, 3.31, 34.5], [-0.05, 4.43, 33.74], [0.13, 6.37, 33.66], [2.06, 4.47, 33.57], [-1.99, 2.16, 31.75], [2.0, 2.41, 31.66], [2.19, 4.33, 31.58], [-3.17, 3.34, 30.91], [0.04, 6.48, 29.85], [2.1, 4.42, 29.61], [-1.08, 1.26, 28.54], [-0.0, 6.56, 27.97], [-4.1, 4.28, 27.74], [-2.28, 2.46, 27.69]], "relaxed_positions_A": [[2.11, 2.86, 7.4], [-0.12, 2.04, 6.59], [0.11, 6.28, 6.61], [-0.03, 8.39, 8.09], [0.02, 4.15, 8.09], [2.11, 4.22, 9.75], [-2.12, 4.22, 9.69], [2.12, 2.12, 11.22], [2.12, 6.35, 11.22], [0.0, 2.12, 12.71], [0.0, 6.35, 12.71], [0.0, 0.0, 14.21], [0.0, 4.23, 14.21], [2.12, 4.23, 15.71], [-2.12, 4.23, 15.71], [2.12, 2.12, 17.2], [-2.12, 2.12, 17.2], [0.0, 2.12, 18.7], [0.0, 6.35, 18.7], [0.0, 0.0, 20.2], [0.0, 4.23, 20.2], [2.11, 4.23, 21.7], [-2.11, 4.23, 21.7], [2.08, 2.12, 23.21], [-2.08, 2.12, 23.21], [0.0, 1.93, 24.72], [-0.0, 6.5, 24.68], [-0.01, 4.2, 25.62], [-1.9, 4.18, 49.37], [-0.09, 2.37, 49.34], [0.06, 4.33, 49.08], [1.12, 1.15, 48.54], [2.19, 2.2, 47.46], [0.03, 4.36, 47.19], [-1.0, 3.27, 46.16], [-0.01, 0.17, 45.52], [0.18, 2.09, 45.38], [-2.18, 4.45, 45.31], [-2.0, 6.38, 43.51], [-2.19, 2.36, 43.42], [-2.01, 4.3, 43.34], [1.09, 3.31, 42.57], [0.06, 2.21, 41.51], [-2.12, 4.4, 41.42], [-1.02, 5.42, 40.36], [-0.04, 2.31, 39.59], [0.13, 4.25, 39.51], [2.06, 2.35, 39.42], [0.12, 2.15, 37.61], [-2.19, 4.48, 37.52], [-2.01, 6.42, 37.44], [-1.03, 3.31, 36.68], [0.06, 4.34, 35.62], [2.11, 2.28, 35.52], [1.09, 1.19, 34.46], [-2.16, 2.31, 33.7], [-1.99, 4.25, 33.62], [-0.06, 2.35, 33.53], [0.13, 4.28, 31.73], [-0.11, 0.28, 31.65], [0.07, 2.21, 31.54], [-1.05, 5.46, 30.87], [-2.08, 4.37, 29.84], [-0.01, 2.3, 29.6], [1.08, 3.32, 28.54], [-2.15, 4.4, 27.96], [-1.95, 6.34, 27.73], [-0.12, 4.51, 27.66], [0.21, 6.3, 49.37], [2.03, 4.48, 49.34], [-2.06, 2.22, 49.08], [3.24, 3.27, 48.54], [0.07, 0.09, 47.46], [-2.08, 2.24, 47.19], [1.12, 5.39, 46.16], [2.1, 2.28, 45.52], [2.29, 4.21, 45.38], [-0.06, 6.57, 45.31], [-4.11, 4.26, 43.51], [-0.07, 4.48, 43.42], [0.11, 6.42, 43.34], [-1.03, 1.19, 42.57], [2.18, 4.33, 41.51], [0.0, 6.51, 41.42], [-3.14, 3.3, 40.36], [2.07, 4.42, 39.59], [-1.98, 2.13, 39.51], [-0.05, 0.23, 39.42], [2.23, 4.27, 37.61], [-0.07, 6.6, 37.52], [-4.13, 4.31, 37.44], [1.08, 5.43, 36.68], [-2.06, 2.22, 35.62], [-0.0, 0.17, 35.52], [3.2, 3.31, 34.46], [-0.05, 4.43, 33.7], [0.13, 6.37, 33.62], [2.06, 4.47, 33.53], [-1.99, 2.16, 31.72], [2.0, 2.4, 31.65], [2.19, 4.33, 31.53], [-3.18, 3.33, 30.86], [0.03, 6.48, 29.81], [2.1, 4.42, 29.59], [-1.07, 1.25, 28.51], [-0.0, 6.55, 27.9], [-4.09, 4.27, 27.75], [-2.27, 2.46, 27.7]], "largest_force_eV_per_A": 0.015}, "notes_on_the_results": {"warnings": ["CuI's bare levels, and so the dipole, are those of its partly filled plane, and may be far from a real surface's. So may the line-up, where the crystals hardly bond.", "In r²SCAN's narrower gaps the two crystals' bands overlap, so charge that passes between them may make the offsets too small.", "Alone, the slab of CuI has rearranged, moving an atom of Cu by 2.3 Å. Its bare levels are that slab's, and the work is measured against it."]}, "run_times": ["structure search with the learned potential PET-MAD and D3 (108 atoms): 307 s on 16 vCPUs (AMD EPYC).", "r²SCAN+rVV10 potentials and edges of a bulk crystal in our DFT code, 2 runs (2 to 10 atoms): 6 to 13 s each on 16 vCPUs (AMD EPYC, Intel Xeon).", "HSE06 band edges of a bulk crystal in our DFT code, 2 runs (2 to 10 atoms): 7 to 10 s each on 16 vCPUs (AMD EPYC).", "r²SCAN+rVV10 relaxation of a slab in our DFT code, 5 runs (28 to 108 atoms): 36 to 473 s each on 16 vCPUs (AMD EPYC, Intel Xeon).", "r²SCAN+rVV10 single point of a slab in our DFT code, 5 runs (28 to 108 atoms): 21 to 229 s each on 16 vCPUs (AMD EPYC)."]}